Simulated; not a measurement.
{"material": "C2/m Ni₃Sn₄(100) on I4₁/amd TiO₂(112)", "family": "metals on semiconductors and insulators", "design": {"substrate": "TiO2 I4_1/amd", "film": "Ni3Sn4", "fit": 1}, "method": "One abrupt interface between two stoichiometric slabs in vacuum, at 0 K, with the film strained to the substrate. Indices are on the axes of each space group's standard setting. Each crystal was relaxed beforehand in r²SCAN+rVV10 in VASP. The learned potential PET-MAD ranked its faces and endings, and with D3 chose the arrangement, and but for magnetic metals and some other magnets set the film's thinning and inner displacements and each slab's far face, which DFT holds as they are. r²SCAN+rVV10 in our DFT code (PAW, 480 eV, dipole correction) relaxed up to 6 Å on each side of the interface, and the same atoms of each slab alone, for up to three pairs of endings. The values are those of the pair with the highest work of separation less the cost of its two cuts, which is the potential's less what the bare slabs gain in DFT. That pair's bare film is then compared, by its shape, with a table, made once beforehand, of the substrates that this library's calculations relaxed for the same cut of its face. Here the most like of them lies clearly above the lowest in a cell that tiles this one, of those with no more paired anions. So the film is also started from that lowest slab, strained to fit, and relaxed and run in the same way as the search's. It ends 0.34 J/m² lower, so the work of separation, the film's bare levels and the dipole are that film's. Band edges are those of the unstrained bulk crystals in HSE06, plus any spin–orbit shift, lined up by the atoms' potentials in each slab's middle, and followed to the interface along any field there.", "check_against_measurements": {"summary": "The barriers were compared with published measurements on 249 pairs, whatever face was measured and with a pair's two barriers related by its measured gap, and were 0.45 eV off for electrons and 0.53 for holes (root mean square), with the largest misses on wide gaps. Their differences between two substrates under one metal beat predicting none, though for electrons only narrowly without the gaps of over 5 eV, but those between two metals on one substrate didn't: they were 0.44 eV off against 0.38, though 70% of those measured at 0.2 eV or more had the right sign. The works were compared with those of 62 pairs, mostly from liquid drops on ceramics or glass and then raised by 28% (the median by which the solid metals' calculated surface energies exceed their liquids' measured surface tensions), and were 0.76 J/m² too high on average, most of all on nitrides, SiC and diamond, and their differences were worse than predicting none (1.04 against 0.54 J/m²). The dipole is unchecked. Where two metals' barriers were calculated to differ by 0.65 eV or more, the measured difference was typically a third of that, so a ranking of metals is the calculation's, and may not hold in real contacts. The 25 electron barriers that were calculated at 0.6 eV or less, with 1.5 eV or more for holes, were 0.5 eV too low on average. About a fifth of the library was added after this comparison: most of its magnets, ordered alloys and semimetals, every crystal of over 24 atoms, and those with Pr, Nd or a noble gas. Eleven electron barriers with those metals, seven of them Cr's, were then 0.77 eV off, or 0.43 without Cr on BN, which was 2.2 eV too low. Three more were stopped unfinished.", "properties": {"electron barrier": {"bar": "missed, with an error in a change of substrate of 0.63 eV, against a bar of 0.40 and 1.31 for predicting no change", "least_change_taken_as_resolved": "0.65 eV"}, "hole barrier": {"bar": "missed, with an error in a change of substrate of 0.80 eV, against a bar of 0.40 and 1.71 for predicting no change", "least_change_taken_as_resolved": "0.8 eV"}}, "failed": {"a barrier's change between two metals on one substrate": "an error of 0.44 eV, against a bar of 0.40 and 0.38 for predicting no change", "work of separation": "an error in a change of 1.04 J/m², against a bar of 0.45 and 0.54 for predicting no change"}}, "known_limit": "Against measurements of liquid metals on crystals with a gap, this method's works of separation did worse than predicting no change. They are those of ideal, clean faces, and can be many times the measured ones, above all on diamond, SiC and nitrides. Our DFT code often warns that a k-mesh, which is shifted off Γ, lacks the crystal's symmetry. For 107 bulk crystals with that warning, the HSE06 gaps were within 0.1 eV of VASP's. Its effect on the slabs is untested.", "warnings": ["Nothing tests how far the two crystals would react in time, or whether this interface could be grown. Other faces, endings or oxygen contents can give very different values."], "caution": "Some of these results are doubtful; see the notes after them.", "substrate": {"formula": "TiO2", "space_group": "I4_1/amd", "lattice_lengths_A": [3.785, 3.785, 9.516], "face": "(112)", "cells_in_the_ending": 1, "outer_planes_before_relaxing": "O₂, Ti₂ at 1.0 Å, O₂ at 1.9 Å, O₂ at 2.3 Å", "on_the_relaxed_bare_face": "each element's outermost atom lies at a depth of 0.0 Å for O and 1.0 Å for Ti", "hse06_gap_eV": 3.59, "r2scan_rvv10_gap_without_spin_orbit_coupling_eV": 2.48, "spin_orbit_coupling_included": false, "bare_ionisation_energy_eV": 8.76, "bare_electron_affinity_eV": 5.17}, "film": {"formula": "Ni3Sn4", "space_group": "C2/m", "lattice_lengths_A": [12.135, 4.041, 5.201], "face": "(100)", "cells_in_the_ending": 1, "outer_planes_before_relaxing": "Ni, Sn at 0.8 Å, Sn at 2.0 Å, Ni at 2.5 Å", "on_the_relaxed_bare_face": "each element's outermost atom lies at a depth of 0.0 Å for Ni and 0.4 Å for Sn", "note": "The lattice lengths are the unstrained crystal's, and the bare levels the strained film's.", "bare_work_function_eV": 4.43}, "fit": "4 cells of Ni₃Sn₄(100) on 3 of TiO₂(112), with [001] along [1-10], in 87.7 Å² and 200 atoms; the film is strained by +2.9% and +1.3% in the plane and −1.7% along its normal", "values": {"electron_barrier_eV": 0.25, "hole_barrier_eV": 3.35, "work_of_separation_J_per_m2": 0.81, "shortest_distance_across_A": 1.83, "interface_dipole_eV": -0.99}, "standard_errors": {"electron_barrier_eV": 0.2, "hole_barrier_eV": 0.2, "interface_dipole_eV": 0.2}, "definitions": {"electron_barrier_eV": "The substrate's conduction edge less the Fermi level.", "hole_barrier_eV": "The Fermi level less the substrate's valence edge.", "work_of_separation_J_per_m2": "The energy to part the interface into two relaxed slabs, with the film still strained.", "shortest_distance_across_A": "The shortest distance between an atom of the substrate and one of the film.", "interface_dipole_eV": "How far joining raises the film's levels against the substrate's, from where a common vacuum level puts them.", "standard_errors": "Rough allowances for tied endings, a field in a slab, charge in r²SCAN's bands or a semimetal's gap on the k-mesh. They aren't statistical, and leave out the method's own error."}, "search": ["the learned potential PET-MAD, with D3's dispersion, relaxed 48 placings of 3 pairs of endings, and has a work of separation of 1.17 J/m² for this one, against its own bare slabs", "TiO₂ ends, before relaxing and in one cell of its face, in O₂, Ti₂ at 1.0 Å, O₂ at 1.9 Å, O₂ at 2.3 Å", "Ni₃Sn₄ ends, before relaxing and in one cell of its face, in Ni, Sn at 0.8 Å, Sn at 2.0 Å, Ni at 2.5 Å"], "other_endings": ["with Ni₃Sn₄ ending in Sn, Ni at 0.8 Å, Sn at 1.7 Å, Sn at 2.9 Å, the search's own cells rank 0.38 J/m² behind in the same DFT, and that pair was taken no further", "with Ni₃Sn₄ ending in Sn, Ni at 0.5 Å, Ni at 1.3 Å, Sn at 1.8 Å, the search's own cells rank 0.47 J/m² behind in the same DFT, and that pair was taken no further"], "bonding": "shortest distance across 1.83 Å (Ni–O, the film's atom first); contacts within 1.17 times their covalent radii and 0.7 Å of both atoms' shortest: Ni–O 4.6 per nm² at 1.83–1.87 Å, Sn–O 2.3 per nm² at 2.29–2.38 Å, Ni–Ti 1.1 per nm² at 2.55 Å, Sn–Ti 1.1 per nm² at 3.14 Å", "structure": {"cell_A": [[5.353, 0.0, 0.0], [0.0, 16.378, 0.0], [0.0, 0.0, 43.2]], "symbols": "O O Ti Ti O O O O Ti Ti O O O O Ti Ti O O O O Ti Ti O O O O Ti Ti O O O O Ti Ti O O O O Ti Ti O O O O Ti Ti O O O O Ti Ti O O O O Ti Ti O O O O Ti Ti O O O O Ti Ti O O O O Ti Ti O O O O Ti Ti O O O O Ti Ti O O O O Ti Ti O O O O Ti Ti O O O O Ti Ti O O O O Ti Ti O O O O Ti Ti O O O O Ti Ti O O O O Ti Ti O O O O Ti Ti O O O O Ti Ti O O Sn Sn Ni Ni Sn Sn Ni Sn Sn Ni Ni Sn Sn Ni Sn Sn Ni Ni Sn Sn Ni Sn Sn Ni Ni Sn Sn Ni Sn Sn Ni Ni Sn Sn Ni Sn Sn Ni Ni Sn Sn Ni Sn Sn Ni Ni Sn Sn Ni Sn Sn Ni Ni Sn Sn Ni", "substrate_atoms": 144, "positions_from_the_learned_potential_A": [[4.09, 4.95, 6.75], [5.28, 2.22, 6.75], [4.23, 1.0, 7.74], [5.14, 3.73, 7.74], [0.07, 5.61, 8.73], [3.95, 2.88, 8.73], [1.33, 3.52, 9.0], [2.68, 0.79, 8.99], [1.42, 5.18, 10.02], [2.59, 2.45, 10.02], [2.69, 4.19, 10.99], [1.33, 1.46, 10.99], [3.99, 2.12, 11.37], [0.02, 4.85, 11.37], [4.01, 3.83, 12.33], [5.35, 1.1, 12.33], [5.35, 2.83, 13.31], [4.01, 0.1, 13.31], [1.34, 0.79, 13.69], [2.68, 3.52, 13.69], [1.34, 2.52, 14.67], [2.68, 5.25, 14.67], [2.68, 1.52, 15.64], [1.34, 4.25, 15.64], [4.01, 4.94, 16.03], [5.35, 2.21, 16.03], [4.01, 1.21, 17.0], [5.35, 3.94, 17.0], [5.35, 0.21, 17.97], [4.01, 2.94, 17.97], [1.34, 3.62, 18.36], [2.68, 0.9, 18.36], [1.34, 5.35, 19.33], [2.68, 2.62, 19.33], [2.73, 4.36, 20.28], [1.28, 1.62, 20.31], [3.97, 2.25, 20.7], [0.06, 4.98, 20.74], [4.07, 4.04, 21.61], [5.27, 1.26, 21.62], [5.22, 2.91, 22.71], [4.04, 0.19, 22.72], [1.29, 0.89, 22.93], [2.59, 3.67, 22.86], [1.42, 2.76, 23.84], [2.57, 5.4, 23.96], [2.61, 1.66, 24.83], [1.35, 4.24, 24.97], [4.09, 10.41, 6.75], [5.28, 7.68, 6.75], [4.23, 6.46, 7.74], [5.14, 9.19, 7.74], [0.07, 11.07, 8.73], [3.95, 8.34, 8.73], [1.33, 8.97, 9.0], [2.68, 6.24, 8.99], [1.42, 10.64, 10.02], [2.59, 7.91, 10.02], [2.69, 9.65, 10.99], [1.33, 6.92, 10.99], [3.99, 7.58, 11.37], [0.02, 10.31, 11.37], [4.01, 9.29, 12.33], [5.35, 6.56, 12.33], [5.35, 8.29, 13.31], [4.01, 5.56, 13.31], [1.34, 6.25, 13.69], [2.68, 8.98, 13.69], [1.34, 7.98, 14.67], [2.68, 10.71, 14.67], [2.68, 6.98, 15.64], [1.34, 9.71, 15.64], [4.01, 10.4, 16.03], [5.35, 7.67, 16.03], [4.01, 6.67, 17.0], [5.35, 9.4, 17.0], [5.35, 5.67, 17.97], [4.01, 8.4, 17.97], [1.34, 9.08, 18.36], [2.68, 6.35, 18.36], [1.34, 10.81, 19.33], [2.68, 8.08, 19.33], [2.76, 9.82, 20.24], [1.33, 7.07, 20.35], [4.02, 7.71, 20.73], [0.05, 10.46, 20.73], [4.07, 9.43, 21.65], [5.34, 6.76, 21.72], [5.3, 8.4, 22.8], [4.07, 5.63, 22.72], [1.34, 6.41, 23.04], [2.54, 9.18, 22.76], [1.6, 8.21, 23.95], [2.69, 11.06, 23.9], [2.81, 7.05, 24.86], [2.2, 9.74, 25.11], [4.09, 15.87, 6.75], [5.28, 13.14, 6.75], [4.23, 11.92, 7.74], [5.14, 14.65, 7.74], [0.07, 0.15, 8.73], [3.95, 13.8, 8.73], [1.33, 14.43, 9.0], [2.68, 11.7, 8.99], [1.42, 16.1, 10.02], [2.59, 13.37, 10.02], [2.69, 15.11, 10.99], [1.33, 12.38, 10.99], [3.99, 13.04, 11.37], [0.02, 15.77, 11.37], [4.01, 14.75, 12.33], [5.35, 12.02, 12.33], [5.35, 13.75, 13.31], [4.01, 11.02, 13.31], [1.34, 11.71, 13.69], [2.68, 14.44, 13.69], [1.34, 13.44, 14.67], [2.68, 16.17, 14.67], [2.68, 12.44, 15.64], [1.34, 15.17, 15.64], [4.01, 15.86, 16.03], [5.35, 13.13, 16.03], [4.01, 12.13, 17.0], [5.35, 14.86, 17.0], [5.35, 11.13, 17.97], [4.01, 13.86, 17.97], [1.34, 14.54, 18.36], [2.68, 11.81, 18.36], [1.34, 16.27, 19.33], [2.68, 13.54, 19.33], [2.7, 15.27, 20.3], [1.33, 12.54, 20.34], [4.0, 13.17, 20.72], [0.0, 15.89, 20.71], [4.04, 14.92, 21.65], [5.34, 12.21, 21.65], [5.23, 13.86, 22.76], [4.12, 11.12, 22.73], [1.28, 11.85, 23.06], [2.55, 14.61, 22.88], [1.42, 13.73, 23.94], [2.53, 0.04, 23.92], [2.76, 12.7, 24.85], [1.39, 15.3, 25.01], [4.41, 7.79, 36.45], [2.16, 5.74, 35.54], [4.87, 5.74, 34.77], [3.29, 7.79, 34.05], [0.66, 7.79, 33.64], [3.57, 5.74, 32.46], [2.17, 7.79, 31.61], [0.72, 9.83, 30.88], [3.77, 7.72, 29.66], [1.08, 7.78, 29.2], [4.86, 9.83, 28.51], [2.13, 5.71, 27.89], [0.08, 7.94, 26.75], [3.78, 6.16, 26.14], [4.41, 11.89, 36.45], [2.16, 9.84, 35.54], [4.87, 9.84, 34.77], [3.29, 11.88, 34.05], [0.66, 11.88, 33.64], [3.57, 9.84, 32.46], [2.17, 11.88, 31.61], [0.74, 13.96, 30.8], [3.78, 11.94, 29.68], [1.08, 11.89, 29.18], [4.89, 13.92, 28.36], [2.2, 9.85, 28.09], [5.3, 11.73, 26.75], [3.74, 9.76, 26.22], [4.41, 15.98, 36.45], [2.16, 13.93, 35.54], [4.87, 13.93, 34.77], [3.29, 15.98, 34.05], [0.66, 15.98, 33.64], [3.57, 13.93, 32.46], [2.17, 15.98, 31.61], [0.73, 1.64, 30.77], [3.74, 16.0, 29.62], [1.06, 15.97, 29.04], [4.92, 1.66, 28.31], [2.18, 13.92, 27.9], [5.06, 15.81, 26.58], [3.83, 13.59, 26.08], [4.41, 3.7, 36.45], [2.16, 1.65, 35.54], [4.87, 1.65, 34.77], [3.29, 3.7, 34.05], [0.66, 3.69, 33.64], [3.57, 1.65, 32.46], [2.17, 3.69, 31.61], [0.74, 5.71, 30.82], [3.74, 3.68, 29.63], [1.04, 3.69, 29.07], [4.88, 5.75, 28.37], [2.16, 1.65, 27.86], [4.94, 3.88, 26.56], [3.92, 1.6, 26.09]], "relaxed_positions_A": [[4.09, 4.95, 6.75], [5.28, 2.22, 6.75], [4.23, 1.0, 7.74], [5.14, 3.73, 7.74], [0.07, 5.61, 8.73], [3.95, 2.88, 8.73], [1.33, 3.52, 9.0], [2.68, 0.79, 8.99], [1.42, 5.18, 10.02], [2.59, 2.45, 10.02], [2.69, 4.19, 10.99], [1.33, 1.46, 10.99], [3.99, 2.12, 11.37], [0.02, 4.85, 11.37], [4.01, 3.83, 12.33], [5.35, 1.1, 12.33], [5.35, 2.83, 13.31], [4.01, 0.1, 13.31], [1.34, 0.79, 13.69], [2.68, 3.52, 13.69], [1.34, 2.52, 14.67], [2.68, 5.25, 14.67], [2.68, 1.52, 15.64], [1.34, 4.25, 15.64], [4.01, 4.94, 16.03], [5.35, 2.21, 16.03], [4.01, 1.21, 17.0], [5.35, 3.94, 17.0], [5.35, 0.21, 17.97], [4.01, 2.94, 17.97], [1.34, 3.62, 18.36], [2.68, 0.9, 18.36], [1.34, 5.35, 19.33], [2.68, 2.62, 19.33], [2.72, 4.36, 20.28], [1.3, 1.62, 20.3], [3.99, 2.27, 20.69], [0.04, 5.0, 20.73], [4.06, 4.04, 21.61], [5.29, 1.27, 21.62], [5.22, 2.93, 22.73], [4.03, 0.21, 22.73], [1.32, 0.91, 22.92], [2.61, 3.65, 22.89], [1.4, 2.76, 23.84], [2.57, 5.4, 23.96], [2.48, 1.63, 24.92], [1.34, 4.24, 24.96], [4.09, 10.41, 6.75], [5.28, 7.68, 6.75], [4.23, 6.46, 7.74], [5.14, 9.19, 7.74], [0.07, 11.07, 8.73], [3.95, 8.34, 8.73], [1.33, 8.97, 9.0], [2.68, 6.24, 8.99], [1.42, 10.64, 10.02], [2.59, 7.91, 10.02], [2.69, 9.65, 10.99], [1.33, 6.92, 10.99], [3.99, 7.58, 11.37], [0.02, 10.31, 11.37], [4.01, 9.29, 12.33], [5.35, 6.56, 12.33], [5.35, 8.29, 13.31], [4.01, 5.56, 13.31], [1.34, 6.25, 13.69], [2.68, 8.98, 13.69], [1.34, 7.98, 14.67], [2.68, 10.71, 14.67], [2.68, 6.98, 15.64], [1.34, 9.71, 15.64], [4.01, 10.4, 16.03], [5.35, 7.67, 16.03], [4.01, 6.67, 17.0], [5.35, 9.4, 17.0], [5.35, 5.67, 17.97], [4.01, 8.4, 17.97], [1.34, 9.08, 18.36], [2.68, 6.35, 18.36], [1.34, 10.81, 19.33], [2.68, 8.08, 19.33], [2.74, 9.82, 20.25], [1.33, 7.07, 20.34], [4.02, 7.73, 20.73], [0.03, 10.47, 20.72], [4.05, 9.44, 21.66], [5.34, 6.78, 21.71], [5.28, 8.42, 22.8], [4.05, 5.65, 22.72], [1.33, 6.43, 23.05], [2.54, 9.2, 22.8], [1.58, 8.17, 23.97], [2.67, 11.03, 23.9], [2.78, 7.03, 24.91], [2.18, 9.74, 25.15], [4.09, 15.87, 6.75], [5.28, 13.14, 6.75], [4.23, 11.92, 7.74], [5.14, 14.65, 7.74], [0.07, 0.15, 8.73], [3.95, 13.8, 8.73], [1.33, 14.43, 9.0], [2.68, 11.7, 8.99], [1.42, 16.1, 10.02], [2.59, 13.37, 10.02], [2.69, 15.11, 10.99], [1.33, 12.38, 10.99], [3.99, 13.04, 11.37], [0.02, 15.77, 11.37], [4.01, 14.75, 12.33], [5.35, 12.02, 12.33], [5.35, 13.75, 13.31], [4.01, 11.02, 13.31], [1.34, 11.71, 13.69], [2.68, 14.44, 13.69], [1.34, 13.44, 14.67], [2.68, 16.17, 14.67], [2.68, 12.44, 15.64], [1.34, 15.17, 15.64], [4.01, 15.86, 16.03], [5.35, 13.13, 16.03], [4.01, 12.13, 17.0], [5.35, 14.86, 17.0], [5.35, 11.13, 17.97], [4.01, 13.86, 17.97], [1.34, 14.54, 18.36], [2.68, 11.81, 18.36], [1.34, 16.27, 19.33], [2.68, 13.54, 19.33], [2.69, 15.26, 20.3], [1.34, 12.54, 20.34], [4.0, 13.19, 20.72], [-0.0, 15.91, 20.71], [4.03, 14.93, 21.65], [5.34, 12.21, 21.65], [5.24, 13.88, 22.77], [4.12, 11.13, 22.74], [1.28, 11.86, 23.05], [2.56, 14.61, 22.91], [1.42, 13.71, 23.93], [2.54, 0.04, 23.93], [2.73, 12.67, 24.86], [1.36, 15.29, 25.01], [4.43, 7.8, 36.42], [2.19, 5.75, 35.51], [4.9, 5.75, 34.74], [3.31, 7.8, 34.03], [0.68, 7.8, 33.62], [3.59, 5.75, 32.43], [2.19, 7.8, 31.58], [0.73, 9.84, 30.87], [3.82, 7.74, 29.64], [1.1, 7.79, 29.16], [4.91, 9.84, 28.44], [2.18, 5.74, 27.92], [0.06, 7.93, 26.71], [3.81, 6.05, 26.09], [4.43, 11.9, 36.42], [2.19, 9.85, 35.51], [4.9, 9.85, 34.74], [3.31, 11.9, 34.03], [0.68, 11.89, 33.62], [3.59, 9.85, 32.43], [2.19, 11.89, 31.58], [0.75, 13.96, 30.79], [3.82, 11.95, 29.66], [1.1, 11.9, 29.16], [4.92, 13.93, 28.32], [2.23, 9.85, 28.1], [5.32, 11.75, 26.73], [3.73, 9.8, 26.2], [4.43, 15.99, 36.42], [2.19, 13.94, 35.51], [4.9, 13.94, 34.74], [3.31, 15.99, 34.03], [0.68, 15.99, 33.62], [3.59, 13.94, 32.43], [2.19, 15.99, 31.58], [0.75, 1.65, 30.76], [3.8, 16.01, 29.61], [1.1, 15.98, 29.02], [4.97, 1.68, 28.25], [2.22, 13.93, 27.91], [5.11, 15.81, 26.56], [3.82, 13.61, 26.05], [4.43, 3.71, 36.42], [2.19, 1.66, 35.51], [4.9, 1.66, 34.74], [3.31, 3.71, 34.03], [0.68, 3.7, 33.62], [3.59, 1.66, 32.43], [2.19, 3.7, 31.58], [0.75, 5.73, 30.81], [3.8, 3.7, 29.63], [1.08, 3.71, 29.05], [4.91, 5.76, 28.3], [2.22, 1.67, 27.88], [4.99, 3.82, 26.57], [3.91, 1.56, 26.05]], "largest_force_eV_per_A": 0.022}, "notes_on_the_results": {"warnings": ["The Fermi level has reached r²SCAN's own conduction band, whose carriers hold it back, so the barriers are less sure. The edges are read just behind the relaxed atoms.", "Alone, the slab of Ni₃Sn₄ has rearranged, moving an atom of Ni by 2.5 Å. Its bare levels are that slab's, and the work is measured against it.", "The joined cell is the search's own, and wasn't started again from the lower bare film, so it may not be the lowest. A lower one would have a higher work, and could have another line-up and dipole.", "The comparison with measurements had each search's own bare slabs and joined cell, so it doesn't test a work that is found this way."]}, "run_times": ["structure search with the learned potential PET-MAD and D3 (200 atoms): 589 s on 16 vCPUs (AMD EPYC).", "r²SCAN+rVV10 potentials and edges of a bulk crystal in our DFT code (6 atoms): 7 s on 16 vCPUs (Intel Xeon).", "HSE06 band edges of a bulk crystal in our DFT code (6 atoms): 8 s on 16 vCPUs (AMD EPYC).", "r²SCAN+rVV10 relaxation of a slab in our DFT code, 7 runs (56 to 200 atoms): 135 to 1,170 s each on 16 vCPUs (AMD EPYC, Intel Xeon).", "r²SCAN+rVV10 single point of a slab in our DFT code, 7 runs (56 to 200 atoms): 52 to 591 s each on 16 vCPUs (AMD EPYC, Intel Xeon).", "r²SCAN+rVV10 relaxation of the film that starts from the table's slab in our DFT code (56 atoms): 234 s on 16 vCPUs (Intel Xeon).", "r²SCAN+rVV10 single point of the film that starts from the table's slab in our DFT code (56 atoms): 154 s on 16 vCPUs (Intel Xeon).", "HSE06 band edges of TiO₂, at listed points and over the zone, in our DFT code (6 atoms): 12 s on 16 vCPUs (AMD EPYC)."]}